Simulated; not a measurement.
{"title": "Diffusion of In through WSi₂, as an interstitial", "series": ["Guests in WSi₂, between the sites", "In in silicides, between the sites"], "method": "Plane-wave PAW DFT in our DFT code, in a neutral periodic cell of the ideal crystal, of fixed size, at 0 K, with no zero-point energy or spin–orbit coupling. The learned potential PET-OMat-S 1.0 proposed starting structures, and gives none of the values. r²SCAN relaxed them with quicker settings: a 2×2×2 k-mesh, a smearing of 0.2 eV, coarser grids, larger cores for a host's late metals, and plane waves that fade out around 390 eV. r²SCAN's energies are single points at those structures, on a 5×5×5 mesh (interpolated from a coarser one) with that cutoff at 390 eV and a search for lower electronic and magnetic states, and are extrapolated from a smearing of 0.1 eV to none. PBEsol, RPBE and optB86b-vdW gave single points on the coarse mesh, with spin only where r²SCAN has moments and with those structures stretched to each one's own lattice, and take r²SCAN's correction for the mesh.", "search": "The potential found 11 forms and tried 62 paths between them. r²SCAN then made 13 relaxations, screened the saddles that could matter by single points, and made 6 climbing-image elastic bands, from bent starts. No saddle's vibrations were calculated. The search lets the guest push out a host atom that stays near, but adds no other defect to the ideal crystal. This is diffusion through the perfect lattice, while in a real film grain boundaries are often much faster.", "definitions": "The migration barrier is the highest saddle of the lowest path found on which the guest can travel without end, over the defect's lowest form. The highest saddle over the guest's own element is the solution energy plus the barrier. The guest comes from body-centred tetragonal In. A relaxation volume is by how much the defect would swell the crystal at a fixed shape (which the bulk modulus also assumes), and directions are on the conventional cell's three axes.", "known_errors": "Interstitials' barriers in compounds haven't been checked against measurements. In tests, a final mesh 1.6 times as dense moved 9 barriers by 0.01 eV on average (0.4% of their size, and 0.03 eV at most), and 21 vacancies' formation energies by 0.03 eV on average (1.4% of their size, and 0.13 eV at most). Cells of twice the size moved 14 barriers by 0.09 eV on average (3.0% of their size, and 0.39 eV at most), and 12 vacancies' formation energies by 0.07 eV on average (2.3% of their size, and 0.29 eV at most). VASP in our DFT code's place moved 7 barriers by 0.01 eV on average (0.3% of their size, and 0.02 eV at most), and 4 vacancies' formation energies by 0.01 eV on average (0.3% of their size, and 0.02 eV at most). The search can miss a lower path or form. Of 53 routes that a test searched again, twice as hard and with other potentials, 4 ended with a saddle or a resting form over 0.1 eV lower, and 2 with one that much higher, by up to 23% of the barrier. ", "doubts": ["Some of these results are doubtful; see the notes after them."], "host": {"name": "WSi₂", "structure": "tetragonal MoSi₂ type", "space_group": "I4/mmm (139)", "r²SCAN lattice constants, Å": [3.212, 3.212, 7.804], "r²SCAN bulk modulus, GPa": 234, "supercell": "192 sites, at least 15.03 Å from their images", "formation energy, eV per atom": {"r²SCAN": -0.31, "PBEsol": -0.45, "RPBE": -0.3, "optB86b-vdW": -0.31}, "r²SCAN mean Bader charges, e": {"W": 0.09, "Si": -0.04}, "r²SCAN chemical potentials, in eV from the pure elements'": {"W-rich": {"W": 0.0, "Si": -0.47}, "Si-rich": {"W": -0.94, "Si": 0.0}}}, "values": {"migration barrier, eV": {"r²SCAN": 2.06, "PBEsol": 1.91, "RPBE": 1.9, "optB86b-vdW": 1.84}, "solution energy, eV": {"r²SCAN": 8.35, "PBEsol": 8.29, "RPBE": 8.22, "optB86b-vdW": 8.03}, "highest saddle over the guest's own element, eV": {"r²SCAN": 10.41, "PBEsol": 10.19, "RPBE": 10.12, "optB86b-vdW": 9.87}, "directions": "That barrier is for travel within the (0 0 1) plane or any equivalent.", "migration barrier in all three dimensions (an upper bound), eV": {"r²SCAN": 3.72, "PBEsol": 3.69, "RPBE": 3.4, "optB86b-vdW": 3.41}, "agreement": "r²SCAN, PBEsol, RPBE and optB86b-vdW put the migration barrier from 1.84 to 2.06 eV, a spread of 11% of r²SCAN's value."}, "rates": {"about": "Each is log₁₀ of a rate in s⁻¹, as ν exp(−E/kT) with that functional's energy. ν is 2.8 THz, the frequency in a sine-shaped well of the limiting hop's r²SCAN height, length and mass. That leaves out the entropy and the number of equivalent hops, which can add two or more decades, and an error of 0.1 eV is 0.75 decades at 400 °C.", "one interstitial's passages over the highest saddle": {"100 °C": {"r²SCAN": -15.4, "PBEsol": -13.3, "RPBE": -13.2, "optB86b-vdW": -12.4}, "400 °C": {"r²SCAN": -3.0, "PBEsol": -1.8, "RPBE": -1.8, "optB86b-vdW": -1.4}, "800 °C": {"r²SCAN": 2.8, "PBEsol": 3.5, "RPBE": 3.5, "optB86b-vdW": 3.8}}}, "the lowest form, in r²SCAN": {"form": "The guest is on a site of Si, 0.05 Å from its centre. An atom of Si (3.7 Å from the guest) lies off the sites, 2.17 Å from an atom of Si.", "guest's nearest atoms' distances, Å": {"Si": [2.58, 2.63, 2.66, 2.68, 2.72, 3.18, 3.19, 3.24, 3.29], "W": [2.69, 2.71, 2.73, 2.73, 2.75]}, "guest's moment, μB": 0.0, "relaxation volume, Å³": 27.9, "atoms around the guest (x y z from it, Å)": "Si -1.71 -1.24 -1.48; Si -0.04 -0.01 2.63; Si 1.61 1.65 -1.34; Si 1.65 -1.60 -1.37; W 1.63 1.65 1.36; W -0.02 0.01 -2.71; Si -1.69 1.67 -1.33; W 1.66 -1.65 1.39; W -1.71 1.64 1.36; W -1.72 -1.68 1.34; Si 3.18 0.00 0.03; Si -0.04 3.18 0.03; Si 0.43 -3.21 0.08; Si -3.29 0.03 0.05"}, "the highest saddle, in r²SCAN": {"on a hop in which": "the guest moves 2.17 Å, an atom of Si moves 1.84 Å and an atom of Si moves 1.84 Å", "guest's nearest atoms' distances, Å": {"Si": [2.33, 2.33, 2.36, 2.37], "W": [2.62, 2.62, 2.64, 2.76]}, "guest's Bader charge, e": -0.62, "guest's Bader volume, Å³": 16.0, "guest's moment, μB": 0.0, "relaxation volume, Å³": 32.1, "atoms around the guest (x y z from it, Å)": "Si 0.19 -2.20 -0.73; Si 0.19 2.20 -0.73; Si 2.30 0.00 0.56; Si -2.35 0.00 0.35; W 0.19 -1.75 1.94; W 0.19 1.75 1.94; W -1.57 0.00 -2.12; W 1.83 0.00 -2.06; Si -1.42 0.00 3.07"}, "path": {"about": "Energies here are r²SCAN's with the quicker settings, over form A, which is the lowest with the final ones. These hops can be repeated without end, and each round advances the guest by 2.27 Å along [1 1 0] on average.", "forms": {"A": {"energy, eV": 0.0, "form": "The guest is on a site of Si, 0.05 Å from its centre. An atom of Si (3.7 Å from the guest) lies off the sites, 2.17 Å from an atom of Si."}, "B": {"energy, eV": 0.86, "form": "The guest is on a site of Si, 0.41 Å from its centre. An atom of Si (2.3 Å from the guest) lies off the sites, 2.15 Å from an atom of Si."}}, "hops": [{"from": "B", "to": "B", "in which": "the guest moves 2.17 Å, an atom of Si moves 1.84 Å and an atom of Si moves 1.84 Å", "top, eV": 2.06}, {"from": "B", "to": "A", "in which": "an atom of Si moves 1.45 Å and an atom of Si moves 1.34 Å", "top, eV": 1.03}, {"from": "A", "to": "A", "in which": "an atom of Si moves 1.31 Å and an atom of Si moves 1.31 Å", "top, eV": 0.37}, {"from": "A", "to": "B", "in which": "an atom of Si moves 1.45 Å and an atom of Si moves 1.34 Å", "top, eV": 1.03}]}, "notes_on_the_results": {"doubts": ["With the quicker settings r²SCAN also found a structure 0.33 eV under the lowest interstitial, in which the defect has come apart or disordered the host. It isn't counted."]}, "run_times": ["r²SCAN relaxation of the perfect supercell, in our DFT code (192 atoms): 130 s on 16 vCPUs (AMD EPYC).", "r²SCAN single points at the full cutoff, on the fine mesh with a search for lower electronic states, and on the coarse mesh, in our DFT code, 4 runs (192 to 193 atoms): 565 to 1,014 s each on 32 vCPUs (AMD EPYC, Intel Xeon).", "single points in PBEsol, RPBE, optB86b-vdW, in our DFT code, 2 runs (192 to 193 atoms): 189 to 1,224 s each on 8 vCPUs (AMD EPYC, Intel Xeon).", "relaxations of a reference crystal or molecule in each functional, in our DFT code, 8 runs (1 to 8 atoms): 4 to 53 s each on 8 vCPUs (AMD EPYC).", "a search for forms and paths with the learned potential PET-OMat-S 1.0, which only proposes structures, 2 runs (193 atoms): 2,207 to 4,694 s each on 8 vCPUs (AMD EPYC, Intel Xeon).", "a stretch of the search for the lowest path, which is many r²SCAN relaxations and elastic bands, in our DFT code, 4 runs (193 atoms): 1,785 to 3,825 s each on 16 vCPUs (AMD EPYC, Intel Xeon)."]}